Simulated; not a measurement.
{"material": "P6/mmm AlB₂(0001) on R-3m Cs₂O(0001)", "family": "metals on semiconductors and insulators", "design": {"substrate": "Cs2O", "film": "AlB2", "fit": 1}, "method": "One abrupt interface between two stoichiometric slabs in vacuum, at 0 K, with the film strained to the substrate. Indices are on the axes of each space group's standard setting. Each crystal was relaxed beforehand in r²SCAN+rVV10 in VASP. The learned potential PET-MAD ranked its faces and endings, and with D3 chose the arrangement, and but for magnetic metals and some other magnets set the film's thinning and inner displacements and each slab's far face, which DFT holds as they are. r²SCAN+rVV10 in our DFT code (PAW, 480 eV, dipole correction) relaxed up to 6 Å on each side of the interface, and the same atoms of each slab alone, for up to three pairs of endings. The values are those of the pair with the highest work of separation less the cost of its two cuts, which is the potential's less what the bare slabs gain in DFT. Band edges are those of the unstrained bulk crystals in HSE06, plus any spin–orbit shift from r²SCAN in VASP, lined up by the atoms' potentials in each slab's middle, and followed to the interface along any field there.", "check_against_measurements": {"summary": "The barriers were compared with published measurements on 249 pairs, whatever face was measured and with a pair's two barriers related by its measured gap, and were 0.45 eV off for electrons and 0.53 for holes (root mean square), with the largest misses on wide gaps. Their differences between two substrates under one metal beat predicting none, though for electrons only narrowly without the gaps of over 5 eV, but those between two metals on one substrate didn't: they were 0.44 eV off against 0.38, though 70% of those measured at 0.2 eV or more had the right sign. The works were compared with those of 62 pairs, mostly from liquid drops on ceramics or glass and then raised by 28% (the median by which the solid metals' calculated surface energies exceed their liquids' measured surface tensions), and were 0.76 J/m² too high on average, most of all on nitrides, SiC and diamond, and their differences were worse than predicting none (1.04 against 0.54 J/m²). The dipole is unchecked. Where two metals' barriers were calculated to differ by 0.65 eV or more, the measured difference was typically a third of that, so a ranking of metals is the calculation's, and may not hold in real contacts. The 25 electron barriers that were calculated at 0.6 eV or less, with 1.5 eV or more for holes, were 0.5 eV too low on average. About a fifth of the library was added after this comparison: most of its magnets, ordered alloys and semimetals, every crystal of over 24 atoms, and those with Pr, Nd or a noble gas. Eleven electron barriers with those metals, seven of them Cr's, were then 0.77 eV off, or 0.43 without Cr on BN, which was 2.2 eV too low. Three more were stopped unfinished.", "properties": {"electron barrier": {"bar": "missed, with an error in a change of substrate of 0.63 eV, against a bar of 0.40 and 1.31 for predicting no change", "least_change_taken_as_resolved": "0.65 eV"}, "hole barrier": {"bar": "missed, with an error in a change of substrate of 0.80 eV, against a bar of 0.40 and 1.71 for predicting no change", "least_change_taken_as_resolved": "0.8 eV"}}, "failed": {"a barrier's change between two metals on one substrate": "an error of 0.44 eV, against a bar of 0.40 and 0.38 for predicting no change", "work of separation": "an error in a change of 1.04 J/m², against a bar of 0.45 and 0.54 for predicting no change"}}, "known_limit": "Against measurements of liquid metals on crystals with a gap, this method's works of separation did worse than predicting no change. They are those of ideal, clean faces, and can be many times the measured ones, above all on diamond, SiC and nitrides. Our DFT code often warns that a k-mesh, which is shifted off Γ, lacks the crystal's symmetry. For 107 bulk crystals with that warning, the HSE06 gaps were within 0.1 eV of VASP's. Its effect on the slabs is untested.", "warnings": ["Nothing tests whether the two crystals would react, or whether this interface could be grown. Other faces, endings or oxygen contents can give very different values."], "caution": "Some of these results are doubtful; see the notes after them.", "substrate": {"formula": "Cs2O", "space_group": "R-3m", "lattice_lengths_A": [4.155, 4.155, 19.272], "face": "(0001)", "cells_in_the_ending": 1, "outer_planes_before_relaxing": "Cs, O at 1.5 Å", "hse06_gap_eV": 2.27, "r2scan_rvv10_gap_without_spin_orbit_coupling_eV": 1.58, "spin_orbit_coupling_included": true, "bare_ionisation_energy_eV": 2.24, "bare_electron_affinity_eV": -0.03}, "film": {"formula": "AlB2", "space_group": "P6/mmm", "lattice_lengths_A": [2.988, 2.988, 3.265], "face": "(0001)", "cells_in_the_ending": 1, "outer_planes_before_relaxing": "B₂, Al at 1.6 Å", "note": "The lattice lengths are the unstrained crystal's, and the bare levels the strained film's.", "bare_work_function_eV": 5.55}, "fit": "13 cells of AlB₂(0001) on 7 of Cs₂O(0001), with [2-750] along [41-50], in 104.6 Å² and 219 atoms; the film is strained by +2.0% and +2.0% in the plane and +0.1% along its normal", "values": {"electron_barrier_eV": 1.69, "hole_barrier_eV": 0.57, "work_of_separation_J_per_m2": 0.55, "shortest_distance_across_A": 3.33, "interface_dipole_eV": 3.88}, "standard_errors": {"electron_barrier_eV": 0.2, "hole_barrier_eV": 0.2, "interface_dipole_eV": 0.2}, "definitions": {"electron_barrier_eV": "The substrate's conduction edge less the Fermi level.", "hole_barrier_eV": "The Fermi level less the substrate's valence edge.", "work_of_separation_J_per_m2": "The energy to part the interface into two relaxed slabs, with the film still strained.", "shortest_distance_across_A": "The shortest distance between an atom of the substrate and one of the film.", "interface_dipole_eV": "How far joining raises the film's levels against the substrate's, from where a common vacuum level puts them.", "standard_errors": "Rough allowances for tied endings, a field in a slab, charge in r²SCAN's bands or a semimetal's gap on the k-mesh. They aren't statistical, and leave out the method's own error."}, "search": ["the learned potential PET-MAD, with D3's dispersion, relaxed 32 placings of 2 pairs of endings, and has a work of separation of 1.03 J/m² for this one", "Cs₂O ends, before relaxing and in one cell of its face, in Cs, O at 1.5 Å", "AlB₂ ends, before relaxing and in one cell of its face, in B₂, Al at 1.6 Å"], "other_endings": ["in the same DFT with AlB₂ ending in Al, B₂ at 1.6 Å, which ranks 0.42 J/m² behind: electron barrier 1.66 eV, hole barrier 0.60 eV, dipole +3.01 eV and work of separation 0.50 J/m² (its joined cell's furthest atom, of O, moved 0.24 Å; less sure, for charge in r²SCAN's own bands and states deep in a bare slab's gap)"], "bonding": "shortest distance across 3.33 Å (B–Cs, the film's atom first); contacts within 1.17 times their covalent radii and 0.7 Å of both atoms' shortest: B–Cs 22.9 per nm² at 3.33–3.77 Å", "structure": {"cell_A": [[-2.077, 10.794, 0.0], [-8.309, -7.196, 0.0], [0.0, 0.0, 44.8]], "symbols": "Cs O Cs Cs O Cs Cs O Cs Cs O Cs Cs O Cs Cs O Cs Cs O Cs Cs O Cs Cs O Cs Cs O Cs Cs O Cs Cs O Cs Cs O Cs Cs O Cs Cs O Cs Cs O Cs Cs O Cs Cs O Cs Cs O Cs Cs O Cs Cs O Cs Al B B Al B B Al B B Al B B Al B B Al B B Al B B Al B B Al B B Al B B Al B B Al B B Al B B Al B B Al B B Al B B Al B B Al B B Al B B Al B B Al B B Al B B Al B B Al B B Al B B Al B B Al B B Al B B Al B B Al B B Al B B Al B B Al B B Al B B Al B B Al B B Al B B Al B B Al B B Al B B Al B B Al B B Al B B Al B B Al B B Al B B Al B B Al B B Al B B Al B B Al B B Al B B", "substrate_atoms": 63, "positions_from_the_learned_potential_A": [[-4.15, 0.0, 7.29], [-6.23, -1.18, 8.84], [-4.15, -2.4, 10.31], [-6.23, -1.2, 13.62], [-4.15, -2.4, 15.14], [-6.23, -3.6, 16.66], [-4.15, -2.41, 19.81], [-6.24, -3.61, 21.14], [-6.23, -1.24, 22.85], [-6.23, 3.6, 7.29], [-8.31, 2.41, 8.84], [-6.22, 1.2, 10.31], [-8.31, 2.4, 13.62], [-6.23, 1.2, 15.14], [-8.31, 0.0, 16.66], [-6.22, 1.19, 19.82], [-8.3, -0.03, 21.14], [-8.28, 2.37, 22.83], [-2.07, 3.6, 7.29], [-4.16, 2.41, 8.84], [-2.07, 1.2, 10.31], [-4.15, 2.4, 13.62], [-2.08, 1.2, 15.14], [-4.15, 0.0, 16.66], [-2.09, 1.17, 19.8], [-4.16, -0.01, 21.16], [-4.14, 2.43, 22.87], [-4.15, 7.2, 7.29], [-6.23, 6.01, 8.84], [-4.15, 4.8, 10.31], [-6.23, 6.0, 13.62], [-4.15, 4.8, 15.14], [-6.23, 3.6, 16.66], [-4.14, 4.79, 19.8], [-6.21, 3.61, 21.16], [-6.18, 6.02, 22.86], [-6.23, -3.6, 7.29], [-8.31, -4.78, 8.84], [-8.3, 4.8, 10.31], [-8.31, -4.8, 13.62], [-8.31, 4.8, 15.14], [-10.39, 3.6, 16.66], [-8.3, 4.78, 19.81], [-2.07, 10.76, 21.12], [-8.32, -4.82, 22.84], [-8.3, 0.0, 7.29], [-2.08, 6.01, 8.84], [-8.3, -2.4, 10.31], [-2.08, 6.0, 13.62], [-8.31, -2.4, 15.14], [-2.08, 3.6, 16.66], [-8.31, -2.41, 19.79], [-2.08, 3.58, 21.13], [-2.05, 5.97, 22.88], [-10.38, 3.6, 7.29], [-2.08, -1.18, 8.84], [-2.07, 8.4, 10.31], [-2.08, -1.2, 13.62], [-2.08, 8.4, 15.14], [-4.15, 7.2, 16.66], [-2.06, 8.36, 19.78], [-4.14, 7.2, 21.13], [-2.05, -1.22, 22.85], [-6.84, 3.6, 37.51], [-5.4, 2.58, 35.77], [-7.0, 1.84, 35.77], [-6.85, 3.59, 34.17], [-5.4, 2.57, 32.55], [-7.0, 1.83, 32.55], [-6.84, 3.59, 30.91], [-5.39, 2.57, 29.31], [-6.99, 1.83, 29.31], [-6.84, 3.61, 27.59], [-5.41, 2.6, 26.09], [-7.0, 1.86, 26.09], [-8.6, 1.1, 37.51], [-7.16, 0.08, 35.77], [-8.75, -0.66, 35.77], [-8.6, 1.1, 34.17], [-7.16, 0.08, 32.55], [-8.76, -0.66, 32.55], [-8.6, 1.1, 30.91], [-7.15, 0.08, 29.31], [-8.75, -0.66, 29.3], [-8.6, 1.12, 27.58], [-7.16, 0.11, 26.08], [-8.75, -0.63, 26.07], [-5.56, 0.83, 37.51], [-4.12, -0.19, 35.77], [-5.72, -0.93, 35.77], [-5.57, 0.82, 34.17], [-4.13, -0.2, 32.55], [-5.72, -0.93, 32.55], [-5.56, 0.82, 30.91], [-4.12, -0.2, 29.32], [-5.72, -0.94, 29.31], [-5.56, 0.84, 27.59], [-4.12, -0.17, 26.09], [-5.72, -0.91, 26.1], [-2.05, 5.81, 37.51], [-8.91, -2.41, 35.77], [-2.2, 4.05, 35.77], [-2.05, 5.8, 34.17], [-8.92, -2.41, 32.55], [-2.21, 4.05, 32.55], [-2.05, 5.8, 30.91], [-8.91, -2.41, 29.3], [-2.2, 4.05, 29.3], [-2.05, 5.82, 27.56], [-8.91, -2.39, 26.06], [-2.2, 4.07, 26.06], [-7.32, -1.66, 37.51], [-5.88, -2.68, 35.77], [-7.48, -3.42, 35.77], [-7.33, -1.67, 34.17], [-5.88, -2.69, 32.55], [-7.48, -3.43, 32.55], [-7.32, -1.67, 30.91], [-5.87, -2.69, 29.31], [-7.47, -3.43, 29.31], [-7.32, -1.65, 27.57], [-5.88, -2.66, 26.09], [-7.47, -3.4, 26.08], [-4.28, -1.94, 37.51], [-4.92, 7.83, 35.77], [-4.44, -3.7, 35.77], [-4.29, -1.95, 34.17], [-4.93, 7.83, 32.55], [-4.45, -3.7, 32.55], [-4.29, -1.95, 30.91], [-4.91, 7.83, 29.31], [-4.43, -3.7, 29.31], [-4.28, -1.93, 27.59], [-4.92, 7.86, 26.07], [-4.45, -3.67, 26.09], [-3.8, 3.32, 37.51], [-2.36, 2.3, 35.77], [-3.96, 1.56, 35.77], [-3.81, 3.31, 34.17], [-2.37, 2.29, 32.55], [-3.97, 1.56, 32.55], [-3.81, 3.31, 30.91], [-2.36, 2.29, 29.31], [-3.95, 1.55, 29.31], [-3.8, 3.34, 27.57], [-2.36, 2.32, 26.08], [-3.96, 1.58, 26.1], [-0.77, 3.04, 37.51], [-7.64, -5.17, 35.77], [-0.92, 1.28, 35.77], [-0.77, 3.04, 34.17], [-7.64, -5.18, 32.55], [-0.93, 1.28, 32.55], [-0.77, 3.03, 30.91], [-7.63, -5.18, 29.31], [-0.92, 1.28, 29.31], [-0.77, 3.06, 27.57], [-7.64, -5.15, 26.09], [-0.93, 1.3, 26.09], [-6.04, -4.43, 37.51], [-6.68, 5.34, 35.77], [-8.27, 4.6, 35.77], [-6.05, -4.44, 34.17], [-6.68, 5.34, 32.55], [-8.28, 4.6, 32.55], [-6.04, -4.44, 30.91], [-6.68, 5.34, 29.31], [-8.27, 4.6, 29.32], [-6.04, -4.42, 27.59], [-6.68, 5.36, 26.09], [-8.28, 4.63, 26.09], [-5.08, 6.09, 37.51], [-3.64, 5.07, 35.77], [-5.24, 4.33, 35.77], [-5.09, 6.08, 34.17], [-3.65, 5.06, 32.55], [-5.24, 4.32, 32.55], [-5.09, 6.08, 30.91], [-3.64, 5.06, 29.3], [-5.23, 4.32, 29.31], [-5.08, 6.1, 27.57], [-3.65, 5.09, 26.06], [-5.24, 4.35, 26.07], [-2.52, 0.55, 37.51], [-1.08, -0.47, 35.77], [-2.68, -1.21, 35.77], [-2.53, 0.55, 34.17], [-1.09, -0.47, 32.55], [-2.69, -1.21, 32.55], [-2.53, 0.54, 30.91], [-1.08, -0.47, 29.31], [-2.68, -1.21, 29.31], [-2.52, 0.57, 27.59], [-1.09, -0.44, 26.09], [-2.69, -1.18, 26.1], [-9.88, 3.87, 37.51], [-8.44, 2.85, 35.77], [-10.03, 2.11, 35.77], [-9.88, 3.87, 34.17], [-8.44, 2.85, 32.55], [-10.04, 2.11, 32.55], [-9.88, 3.86, 30.91], [-8.43, 2.85, 29.31], [-10.03, 2.11, 29.31], [-9.88, 3.88, 27.59], [-8.44, 2.88, 26.1], [-10.04, 2.14, 26.08], [-3.32, 8.58, 37.51], [-1.88, 7.56, 35.77], [-3.48, 6.82, 35.77], [-3.33, 8.57, 34.17], [-1.89, 7.55, 32.55], [-3.49, 6.82, 32.55], [-3.33, 8.57, 30.91], [-1.88, 7.55, 29.3], [-3.48, 6.81, 29.3], [-3.33, 8.59, 27.58], [-1.88, 7.58, 26.07], [-3.49, 6.84, 26.07]], "relaxed_positions_A": [[-4.15, 0.0, 7.29], [-6.23, -1.18, 8.84], [-4.15, -2.4, 10.31], [-6.23, -1.2, 13.62], [-4.15, -2.4, 15.14], [-6.23, -3.6, 16.66], [-4.15, -2.4, 19.86], [-6.23, -3.61, 21.2], [-6.25, -1.23, 22.9], [-6.23, 3.6, 7.29], [-8.31, 2.41, 8.84], [-6.22, 1.2, 10.31], [-8.31, 2.4, 13.62], [-6.23, 1.2, 15.14], [-8.31, 0.0, 16.66], [-6.21, 1.19, 19.86], [-8.3, -0.01, 21.19], [-8.3, 2.37, 22.9], [-2.07, 3.6, 7.29], [-4.16, 2.41, 8.84], [-2.07, 1.2, 10.31], [-4.15, 2.4, 13.62], [-2.08, 1.2, 15.14], [-4.15, 0.0, 16.66], [-2.08, 1.18, 19.86], [-4.15, -0.01, 21.22], [-4.14, 2.42, 22.91], [-4.15, 7.2, 7.29], [-6.23, 6.01, 8.84], [-4.15, 4.8, 10.31], [-6.23, 6.0, 13.62], [-4.15, 4.8, 15.14], [-6.23, 3.6, 16.66], [-4.15, 4.79, 19.85], [-6.23, 3.59, 21.2], [-6.2, 5.99, 22.9], [-6.23, -3.6, 7.29], [-8.31, -4.78, 8.84], [-8.3, 4.8, 10.31], [-8.31, -4.8, 13.62], [-8.31, 4.8, 15.14], [-10.39, 3.6, 16.66], [-8.3, 4.79, 19.86], [-2.07, 10.78, 21.19], [-8.33, -4.8, 22.9], [-8.3, 0.0, 7.29], [-2.08, 6.01, 8.84], [-8.3, -2.4, 10.31], [-2.08, 6.0, 13.62], [-8.31, -2.4, 15.14], [-2.08, 3.6, 16.66], [-8.31, -2.41, 19.85], [-2.07, 3.59, 21.18], [-2.07, 5.98, 22.92], [-10.38, 3.6, 7.29], [-2.08, -1.18, 8.84], [-2.07, 8.4, 10.31], [-2.08, -1.2, 13.62], [-2.08, 8.4, 15.14], [-4.15, 7.2, 16.66], [-2.07, 8.38, 19.85], [-4.14, 7.19, 21.18], [-2.05, -1.22, 22.9], [-6.83, 3.58, 37.55], [-5.39, 2.56, 35.81], [-6.99, 1.82, 35.81], [-6.84, 3.58, 34.21], [-5.4, 2.56, 32.59], [-7.0, 1.82, 32.59], [-6.84, 3.57, 30.95], [-5.4, 2.56, 29.37], [-7.0, 1.83, 29.37], [-6.83, 3.62, 27.59], [-5.41, 2.61, 26.16], [-6.98, 1.85, 26.16], [-8.59, 1.09, 37.55], [-7.15, 0.07, 35.81], [-8.75, -0.67, 35.81], [-8.6, 1.09, 34.21], [-7.16, 0.07, 32.59], [-8.76, -0.67, 32.59], [-8.6, 1.08, 30.95], [-7.16, 0.07, 29.36], [-8.76, -0.66, 29.36], [-8.6, 1.12, 27.58], [-7.17, 0.13, 26.15], [-8.74, -0.63, 26.13], [-5.56, 0.81, 37.55], [-4.12, -0.2, 35.81], [-5.71, -0.94, 35.81], [-5.56, 0.81, 34.21], [-4.12, -0.21, 32.59], [-5.72, -0.95, 32.59], [-5.56, 0.81, 30.95], [-4.12, -0.2, 29.37], [-5.72, -0.94, 29.36], [-5.56, 0.85, 27.59], [-4.13, -0.15, 26.16], [-5.7, -0.91, 26.17], [-2.04, 5.8, 37.55], [-8.91, -2.42, 35.81], [-2.2, 4.04, 35.81], [-2.05, 5.79, 34.21], [-8.92, -2.42, 32.59], [-2.2, 4.04, 32.59], [-2.04, 5.79, 30.95], [-8.92, -2.42, 29.35], [-2.2, 4.04, 29.35], [-2.04, 5.83, 27.55], [-8.92, -2.37, 26.12], [-2.19, 4.06, 26.12], [-7.31, -1.68, 37.55], [-5.87, -2.7, 35.81], [-7.47, -3.44, 35.81], [-7.32, -1.68, 34.21], [-5.88, -2.7, 32.59], [-7.48, -3.44, 32.59], [-7.32, -1.68, 30.95], [-5.88, -2.7, 29.37], [-7.48, -3.43, 29.36], [-7.33, -1.64, 27.57], [-5.89, -2.64, 26.16], [-7.46, -3.41, 26.14], [-4.28, -1.95, 37.55], [-4.92, 7.82, 35.81], [-4.44, -3.71, 35.81], [-4.29, -1.96, 34.21], [-4.92, 7.82, 32.59], [-4.44, -3.71, 32.59], [-4.28, -1.96, 30.95], [-4.92, 7.82, 29.36], [-4.44, -3.71, 29.36], [-4.28, -1.92, 27.59], [-4.94, 7.88, 26.15], [-4.43, -3.68, 26.16], [-3.8, 3.31, 37.55], [-2.36, 2.29, 35.81], [-3.96, 1.55, 35.81], [-3.81, 3.3, 34.21], [-2.36, 2.28, 32.59], [-3.96, 1.54, 32.59], [-3.8, 3.3, 30.95], [-2.36, 2.29, 29.36], [-3.96, 1.55, 29.36], [-3.79, 3.35, 27.57], [-2.37, 2.33, 26.14], [-3.95, 1.57, 26.17], [-0.76, 3.03, 37.55], [-7.63, -5.19, 35.81], [-0.92, 1.27, 35.81], [-0.77, 3.02, 34.21], [-7.64, -5.19, 32.59], [-0.93, 1.27, 32.59], [-0.77, 3.02, 30.95], [-7.64, -5.19, 29.36], [-0.93, 1.27, 29.37], [-0.77, 3.07, 27.57], [-7.65, -5.14, 26.17], [-0.91, 1.3, 26.16], [-6.04, -4.44, 37.55], [-6.67, 5.33, 35.81], [-8.27, 4.59, 35.81], [-6.04, -4.45, 34.21], [-6.68, 5.33, 32.59], [-8.28, 4.59, 32.59], [-6.04, -4.45, 30.95], [-6.68, 5.33, 29.37], [-8.28, 4.6, 29.37], [-6.04, -4.41, 27.59], [-6.69, 5.38, 26.17], [-8.26, 4.62, 26.16], [-5.08, 6.07, 37.55], [-3.64, 5.05, 35.81], [-5.23, 4.31, 35.81], [-5.08, 6.07, 34.21], [-3.64, 5.05, 32.59], [-5.24, 4.31, 32.59], [-5.08, 6.06, 30.95], [-3.64, 5.06, 29.35], [-5.24, 4.32, 29.36], [-5.07, 6.1, 27.57], [-3.66, 5.11, 26.12], [-5.23, 4.34, 26.14], [-2.52, 0.54, 37.55], [-1.08, -0.48, 35.81], [-2.68, -1.22, 35.81], [-2.53, 0.53, 34.21], [-1.09, -0.49, 32.59], [-2.68, -1.22, 32.59], [-2.52, 0.53, 30.95], [-1.09, -0.48, 29.37], [-2.68, -1.22, 29.37], [-2.52, 0.58, 27.59], [-1.1, -0.43, 26.17], [-2.67, -1.19, 26.18], [-9.87, 3.86, 37.55], [-8.43, 2.84, 35.81], [-10.03, 2.1, 35.81], [-9.88, 3.85, 34.21], [-8.44, 2.84, 32.59], [-10.03, 2.1, 32.59], [-9.88, 3.85, 30.95], [-8.44, 2.84, 29.37], [-10.03, 2.1, 29.37], [-9.88, 3.89, 27.59], [-8.45, 2.89, 26.18], [-10.02, 2.14, 26.15], [-3.32, 8.56, 37.55], [-1.88, 7.54, 35.81], [-3.48, 6.8, 35.81], [-3.33, 8.56, 34.21], [-1.89, 7.54, 32.59], [-3.48, 6.8, 32.59], [-3.32, 8.56, 30.95], [-1.88, 7.55, 29.35], [-3.48, 6.81, 29.36], [-3.32, 8.59, 27.58], [-1.9, 7.6, 26.13], [-3.47, 6.84, 26.13]], "largest_force_eV_per_A": 0.033}, "notes_on_the_results": {"warnings": ["Alone, the slab of Cs₂O has states deep in its gap, as a face that isn't fully reconstructed does. Its bare levels, the dipole and the work may therefore be far from a real surface's.", "The Fermi level has reached r²SCAN's own valence band, whose carriers hold it back, so the barriers are less sure. The edges are read just behind the relaxed atoms.", "Alone, the slab of AlB₂ has rearranged, moving an atom of Al by 1.4 Å. Its bare levels are that slab's, and the work is measured against it."]}, "run_times": ["structure search with the learned potential PET-MAD and D3 (219 atoms): 424 s on 16 vCPUs (AMD EPYC).", "r²SCAN+rVV10 potentials and edges of a bulk crystal in our DFT code (3 atoms): 3 s on 16 vCPUs (AMD EPYC).", "HSE06 band edges of a bulk crystal in our DFT code (3 atoms): 13 s on 16 vCPUs (Intel Xeon).", "r²SCAN+rVV10 relaxation of a slab in our DFT code, 5 runs (156 to 219 atoms): 124 to 1,539 s each on 16 vCPUs (AMD EPYC, Intel Xeon).", "r²SCAN+rVV10 single point of a slab in our DFT code, 4 runs (156 to 219 atoms): 88 to 579 s each on 16 vCPUs (AMD EPYC, Intel Xeon).", "r²SCAN+rVV10 relaxation of a slab in our DFT code (63 atoms): 206 s on 16 vCPUs (Intel Xeon).", "r²SCAN+rVV10 single point of a slab in our DFT code (63 atoms): 205 s on 16 vCPUs (AMD EPYC)."]}